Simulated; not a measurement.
{"formula": "Ti5AlGe3", "space_group": "P6_3/mcm", "property": "orbital make-up of the electronic states", "method": {"name": "r²SCAN, with Löwdin's projections of the states", "program": "our DFT code", "known_error": "In our tests on 61 crystals, our DFT code and VASP agreed within 0.05 eV on a centre and 1 point on a share nine times in ten, but another choice of orbitals often changes a share by 10 to 60% of itself, and typically moves a centre by 0.1 eV, or by 0.3 for an early metal's d and 0.7 for a metal's p."}, "notes": ["Our DFT code projects the states on free atoms' orbitals, made orthogonal by Löwdin's method, and our own script averages over energy, so counts and shares are approximate.", "A shell's centre is the mean energy of the middle 80% of its filled states, over all its element's atoms, and its marks are the means around their 10% and 90% points. Its count includes its share of the bonds, so a formally empty shell has one too.", "Energies are from the Fermi level, and states are counted down to −17 eV. A shell may have gaps between its marks, so its centre is a mean and needn't be a level. Weight in a distant band can pull a mark far out, and the centre too.", "Densities of states are of both spins, and are converged to about 5%, except beside narrow peaks and in dips. Those at the Fermi level are averaged over about 0.1 eV, so beside a steep edge they take in its tail.", "The rest of the states lies in shells that aren't named, such as most elements' outer s, or in no orbital, as between the atoms. Most metals' empty p shells aren't projected on, so their neighbours' counts and shares take in part of that weight."], "caution": "The crystal's structure or ground state is in some doubt; see the notes after the results.", "structure": {"cell": {"a": 7.796, "c": 5.355}, "sites": [["Ti", "4d", "1/3", "2/3", 0], ["Ti", "6g", 0.2819, 0, 0.25], ["Ge", "6g", 0.6185, 0, 0.25], ["Al", "2b", 0, 0, 0]], "relaxed_in": "r²SCAN", "starting_structure": "a guess, made by putting other elements into a known structure and scaling its cell"}, "values": {"filled_shells": {"Ti 3d": {"electrons_per_atom": 3.0, "centre_eV": -1.56, "lower_mark_eV": -4.7, "upper_mark_eV": -0.2}, "Ge 4s": {"electrons_per_atom": 1.4, "centre_eV": -9.0, "lower_mark_eV": -10.3, "upper_mark_eV": -5.8}, "Ge 4p": {"electrons_per_atom": 3.1, "centre_eV": -3.06, "lower_mark_eV": -5.4, "upper_mark_eV": -1.3}, "Al 3p": {"electrons_per_atom": 2.2, "centre_eV": -3.53, "lower_mark_eV": -8.5, "upper_mark_eV": -0.6}}, "states_at_the_fermi_level_per_eV_per_atom": 0.66, "mean_states_per_eV_per_atom_in_ranges_from_the_fermi_level": {"−1.5 to 0 eV": 0.76, "−0.3 to 0 eV": 0.91, "0 to 0.3 eV": 0.57, "0 to 1.5 eV": 0.65}, "shares_at_the_fermi_level_percent": {"Ti 3d": 83, "Ge 4p": 6, "Al 3p": 6, "Ge 4s": 1, "the rest": 5}, "states_at_the_fermi_level_per_eV_per_atom_of_its_element": {"Ti 3d": 0.99, "Ge 4s": 0.011, "Ge 4p": 0.12, "Al 3p": 0.35}}, "ground_state": {"method": "r²SCAN", "program": "our DFT code", "energy_above_hull_meV_per_atom": 85, "magnetic_order": "antiferromagnetic"}, "notes_on_the_results": {"notes": ["Within 1.5 eV of the Fermi level the density of states, per eV and atom and averaged over about 0.1 eV, is highest (1.17) at the upper end of that range. Within 1.5 eV of the Fermi level it is lowest (0.38) at the lower end of that range.", "The remaining notes are on the crystal's structure and ground state.", "Only some starts reach its moments, and DFT often gives such a metal moments that the real one lacks, so this one's may not be real."]}, "run_times": {"this_property": ["Our DFT code, r²SCAN single point with density of states (36 atoms, 144 k-points, 600-point k-mesh for the density of states, spin-polarised): 4.5 min on 16 vCPUs (AMD EPYC)."]}}